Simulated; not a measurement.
{"series": "Adsorption of compounds of Ru on hydroxylated monoclinic HfO₂(001), with 7.6 bridging OH per nm², beyond DFT", "what_changes": "the ligands", "about": "These values are gathered from the members' own records, and the series may have further members that aren't given here. A pair of members is compared in the methods that have both. The methods disagree on it if two put it in opposite orders, each by more than any stated margin, and it's otherwise too close to tell if one is within that margin. Signs are counted likewise. A percentage is null where the mean size is within the margin. Agreement between methods doesn't show that they're right.", "quantities": [{"quantity": "adsorption energy, in eV", "methods_and_checks": ["Plane-wave PAW DFT, with one adsorbate in a periodic slab's cell. A learned potential proposed the poses, r²SCAN+rVV10 relaxed the best, and the other functionals took its lowest structure, which they relaxed again on metals and left as it was elsewhere, so another form may be lower in them. Each value is for the lowest structure found in which the adsorbate stays whole, counted from the clean slab and the free adsorbate, and is negative for binding. A member that reacted in every start, or in effect in its lowest structure, is missing. Reactions weren't searched for and no barrier was calculated, so a member with no remark on a lower product may be only metastable too. Members can also differ in their cell, as each one's coverage shows, and unlike surfaces in their slab's thickness and in how fully they're ended. The methods beyond DFT are single points on r²SCAN+rVV10's structures. The RPA takes the whole slab and PBEsol's orbitals, and rSE adds renormalised single excitations. A CCSD(T)-corrected value is RPA+rSE's on the slab, or failing that r²SCAN+rVV10's, plus CCSD(T)'s difference from it on a capped cluster."], "members": [{"member": "RuO4", "note": "0.9 per nm²; O bonded to the surface's Hf at 2.38 Å, hydrogen-bonded; in r²SCAN+rVV10 its class is unchecked against measurements; in RPA+rSE its class is unchecked against measurements", "RPA+rSE": -0.84, "RPA": -0.48, "r²SCAN+rVV10": -0.76, "rev-vdW-DF2": -0.51, "RPBE-D3": -0.41, "HSE06-D3": -0.69, "ωB97M-V": -0.62}, {"member": "RuCp2", "note": "0.9 per nm²; no bond to the surface; in r²SCAN+rVV10 its class is unchecked against measurements; in RPA+rSE its class is unchecked against measurements", "RPA+rSE": -0.71, "RPA": -0.52, "r²SCAN+rVV10": -0.75, "rev-vdW-DF2": -0.6, "RPBE-D3": -0.74, "HSE06-D3": -0.88, "ωB97M-V": -0.81}], "agreement": {"margin": 0.05, "all methods": {"on_each_member's_sign": {"agree": 2, "disagree": 0}, "on_each_pair's_order": {"agree": 0, "disagree": 1}}, "RPA against RPA+rSE": {"on_each_member's_sign": {"agree": 2, "disagree": 0}, "on_each_pair's_order": {"agree": 0, "disagree": 0, "too_close_to_tell": 1}, "mean_difference": 0.275, "mean_absolute_difference_as_percent_of_the_mean_size": 35.5, "mean_absolute_difference_in_changes_between_members_as_percent_of_their_mean_size": 130.8}, "r²SCAN+rVV10 against RPA+rSE": {"on_each_member's_sign": {"agree": 2, "disagree": 0}, "on_each_pair's_order": {"agree": 0, "disagree": 0, "too_close_to_tell": 1}, "mean_difference": 0.02, "mean_absolute_difference_as_percent_of_the_mean_size": 7.7, "mean_absolute_difference_in_changes_between_members_as_percent_of_their_mean_size": 92.3}, "rev-vdW-DF2 against RPA+rSE": {"on_each_member's_sign": {"agree": 2, "disagree": 0}, "on_each_pair's_order": {"agree": 0, "disagree": 1}, "mean_difference": 0.22, "mean_absolute_difference_as_percent_of_the_mean_size": 28.4, "mean_absolute_difference_in_changes_between_members_as_percent_of_their_mean_size": 169.2}, "RPBE-D3 against RPA+rSE": {"on_each_member's_sign": {"agree": 2, "disagree": 0}, "on_each_pair's_order": {"agree": 0, "disagree": 1}, "mean_difference": 0.2, "mean_absolute_difference_as_percent_of_the_mean_size": 29.7, "mean_absolute_difference_in_changes_between_members_as_percent_of_their_mean_size": 353.8}, "HSE06-D3 against RPA+rSE": {"on_each_member's_sign": {"agree": 2, "disagree": 0}, "on_each_pair's_order": {"agree": 0, "disagree": 1}, "mean_difference": -0.01, "mean_absolute_difference_as_percent_of_the_mean_size": 20.6, "mean_absolute_difference_in_changes_between_members_as_percent_of_their_mean_size": 246.2}, "ωB97M-V against RPA+rSE": {"on_each_member's_sign": {"agree": 2, "disagree": 0}, "on_each_pair's_order": {"agree": 0, "disagree": 1}, "mean_difference": 0.06, "mean_absolute_difference_as_percent_of_the_mean_size": 20.6, "mean_absolute_difference_in_changes_between_members_as_percent_of_their_mean_size": 246.2}}}]}